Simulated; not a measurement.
{"series": "Ordered monolayers: R = octadecyl; bare NiAl(110); 3.46 molecules per nm²", "what_changes": "the head", "about": "These values are gathered from the members' own records, and the series may have further members that aren't given here. A pair of members is compared in the methods that have both. The methods disagree on it if two put it in opposite orders, each by more than any stated margin, and it's otherwise too close to tell if one is within that margin. Signs are counted likewise. A percentage is null where the mean size is within the margin. Agreement between methods doesn't show that they're right.", "quantities": [{"quantity": "the energy of the equation, per molecule, in eV", "methods_and_checks": ["Plane-wave PAW DFT in VASP 6.6.1, at 0 K with no vibrations. rev-vdW-DF2 relaxed the structures, and r²SCAN+rVV10, optB88-vdW and BEEF-vdW are single points on those. These calculations missed our marks against measured monolayers, as their changes of work function are off by 69 to 87%, mostly too negative, and their energies are unchecked. A second, harder search of 55 random layers found a packing over 0.1 eV lower for 3 of them, by up to 0.3 eV (16%). It moved their changes of work function, which depend strongly on the packing, by about 0.14 eV (12%) on average, and by up to 1.6 eV."], "members": [{"member": "R–COOH → RCOO* + ½ H₂", "rev-vdW-DF2": -2.94, "r²SCAN+rVV10": -2.93, "optB88-vdW": -3.69, "BEEF-vdW": -2.62}, {"member": "R–C≡CH → RCC* + ½ H₂", "rev-vdW-DF2": -2.6, "r²SCAN+rVV10": -2.8, "optB88-vdW": -3.07, "BEEF-vdW": -1.82}, {"member": "R–NH₂ → RNH₂*", "rev-vdW-DF2": -2.24, "r²SCAN+rVV10": -2.29, "optB88-vdW": -2.84, "BEEF-vdW": -1.69}, {"member": "R–OH → RO* + ½ H₂", "rev-vdW-DF2": -2.35, "r²SCAN+rVV10": -2.3, "optB88-vdW": -3.01, "BEEF-vdW": -1.96}, {"member": "R–PO(OH)₂ → RPO₃* + H₂", "note": "The molecules have pulled 1 Al a cell out of the face, so they may go on to etch it.", "rev-vdW-DF2": -4.25, "r²SCAN+rVV10": -4.33, "optB88-vdW": -5.14, "BEEF-vdW": -3.6}, {"member": "R–PO(OH)₂ → RPO₃H* + ½ H₂", "rev-vdW-DF2": -3.61, "r²SCAN+rVV10": -3.67, "optB88-vdW": -4.4, "BEEF-vdW": -2.97}, {"member": "R–SH → RS* + ½ H₂", "rev-vdW-DF2": -2.62, "r²SCAN+rVV10": -2.74, "optB88-vdW": -3.19, "BEEF-vdW": -1.91}, {"member": "R–SO₃H → RSO₃* + ½ H₂", "rev-vdW-DF2": -3.26, "r²SCAN+rVV10": -3.29, "optB88-vdW": -4.06, "BEEF-vdW": -2.71}], "agreement": {"margin": 0.1, "all methods": {"on_each_member's_sign": {"agree": 8, "disagree": 0}, "on_each_pair's_order": {"agree": 23, "disagree": 1, "too_close_to_tell": 4}}, "r²SCAN+rVV10 against rev-vdW-DF2": {"on_each_member's_sign": {"agree": 8, "disagree": 0}, "on_each_pair's_order": {"agree": 26, "disagree": 0, "too_close_to_tell": 2}, "mean_difference": -0.06, "mean_absolute_difference_as_percent_of_the_mean_size": 2.5, "mean_absolute_difference_in_changes_between_members_as_percent_of_their_mean_size": 11.3}, "optB88-vdW against rev-vdW-DF2": {"on_each_member's_sign": {"agree": 8, "disagree": 0}, "on_each_pair's_order": {"agree": 26, "disagree": 0, "too_close_to_tell": 2}, "mean_difference": -0.691, "mean_absolute_difference_as_percent_of_the_mean_size": 23.2, "mean_absolute_difference_in_changes_between_members_as_percent_of_their_mean_size": 21.0}, "BEEF-vdW against rev-vdW-DF2": {"on_each_member's_sign": {"agree": 8, "disagree": 0}, "on_each_pair's_order": {"agree": 24, "disagree": 1, "too_close_to_tell": 3}, "mean_difference": 0.574, "mean_absolute_difference_as_percent_of_the_mean_size": 19.2, "mean_absolute_difference_in_changes_between_members_as_percent_of_their_mean_size": 23.0}}}, {"quantity": "the change of work function, in eV", "methods_and_checks": ["Plane-wave PAW DFT in VASP 6.6.1, at 0 K with no vibrations. rev-vdW-DF2 relaxed the structures, and r²SCAN+rVV10, optB88-vdW and BEEF-vdW are single points on those. These calculations missed our marks against measured monolayers, as their changes of work function are off by 69 to 87%, mostly too negative, and their energies are unchecked. A second, harder search of 55 random layers found a packing over 0.1 eV lower for 3 of them, by up to 0.3 eV (16%). It moved their changes of work function, which depend strongly on the packing, by about 0.14 eV (12%) on average, and by up to 1.6 eV."], "members": [{"member": "R–COOH → RCOO* + ½ H₂", "rev-vdW-DF2": -1.58, "r²SCAN+rVV10": -1.71, "optB88-vdW": -1.55, "BEEF-vdW": -1.51}, {"member": "R–C≡CH → RCC* + ½ H₂", "rev-vdW-DF2": -1.51, "r²SCAN+rVV10": -1.64, "optB88-vdW": -1.51, "BEEF-vdW": -1.45}, {"member": "R–NH₂ → RNH₂*", "rev-vdW-DF2": -2.47, "r²SCAN+rVV10": -2.59, "optB88-vdW": -2.43, "BEEF-vdW": -2.46}, {"member": "R–OH → RO* + ½ H₂", "rev-vdW-DF2": -1.77, "r²SCAN+rVV10": -1.87, "optB88-vdW": -1.75, "BEEF-vdW": -1.71}, {"member": "R–PO(OH)₂ → RPO₃* + H₂", "note": "The molecules have pulled 1 Al a cell out of the face, so they may go on to etch it.", "rev-vdW-DF2": -1.7, "r²SCAN+rVV10": -1.81, "optB88-vdW": -1.69, "BEEF-vdW": -1.6}, {"member": "R–PO(OH)₂ → RPO₃H* + ½ H₂", "rev-vdW-DF2": -1.73, "r²SCAN+rVV10": -1.84, "optB88-vdW": -1.72, "BEEF-vdW": -1.67}, {"member": "R–SH → RS* + ½ H₂", "rev-vdW-DF2": -1.3, "r²SCAN+rVV10": -1.41, "optB88-vdW": -1.26, "BEEF-vdW": -1.22}, {"member": "R–SO₃H → RSO₃* + ½ H₂", "rev-vdW-DF2": -0.66, "r²SCAN+rVV10": -0.73, "optB88-vdW": -0.64, "BEEF-vdW": -0.58}], "agreement": {"margin": 0.3, "all methods": {"on_each_member's_sign": {"agree": 8, "disagree": 0}, "on_each_pair's_order": {"agree": 16, "disagree": 0, "too_close_to_tell": 12}}, "r²SCAN+rVV10 against rev-vdW-DF2": {"on_each_member's_sign": {"agree": 8, "disagree": 0}, "on_each_pair's_order": {"agree": 16, "disagree": 0, "too_close_to_tell": 12}, "mean_difference": -0.11, "mean_absolute_difference_as_percent_of_the_mean_size": 6.9, "mean_absolute_difference_in_changes_between_members_as_percent_of_their_mean_size": 3.8}, "optB88-vdW against rev-vdW-DF2": {"on_each_member's_sign": {"agree": 8, "disagree": 0}, "on_each_pair's_order": {"agree": 16, "disagree": 0, "too_close_to_tell": 12}, "mean_difference": 0.0213, "mean_absolute_difference_as_percent_of_the_mean_size": 1.3, "mean_absolute_difference_in_changes_between_members_as_percent_of_their_mean_size": 3.1}, "BEEF-vdW against rev-vdW-DF2": {"on_each_member's_sign": {"agree": 8, "disagree": 0}, "on_each_pair's_order": {"agree": 16, "disagree": 0, "too_close_to_tell": 12}, "mean_difference": 0.065, "mean_absolute_difference_as_percent_of_the_mean_size": 4.1, "mean_absolute_difference_in_changes_between_members_as_percent_of_their_mean_size": 5.1}}}]}